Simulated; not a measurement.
{"series": "Selective deposition: MoCl₅ [molybdenum pentachloride] on a layer of EtI [iodoethane] on each surface", "what_changes": "the surface", "about": "These values are gathered from the members' own records, and the series may have further members that aren't given here. A pair of members is compared in the methods that have both. The methods disagree on it if two put it in opposite orders, each by more than any stated margin, and it's otherwise too close to tell if one is within that margin. Signs are counted likewise. A percentage is null where the mean size is within the margin. Agreement between methods doesn't show that they're right.", "quantities": [{"quantity": "the whole precursor's adsorption energy on the full layer, in eV", "methods_and_checks": ["Plane-wave PAW DFT on slabs in the DFT code. Learned potentials proposed the structures, r²SCAN+rVV10 converged them, and any other method is a single point on those. Energies have no zero-point terms. Each member has the fastest of its searched reactions, by transition-state theory at 250 °C and 10 Pa, so the sort can change along the series. A product can fall back until its by-product leaves, or until a further step uses it up, which is assumed to take a second. An H atom that splits off an arriving molecule on a metal is assumed not to return. The layer is one packing in a small periodic cell, on an ideal slab, and a missing molecule repeats in every cell. A real layer has a range of gaps, and boundaries and dirt, and can spread aside to make room. A co-reactant can also change it, as by hydrolysing a silane's remaining ligands. So these numbers don't say whether a real film grows. No barrier in a layer has been checked against a measurement. Forty cases on layers were searched again, from another seed and with twice the effort. In r²SCAN+rVV10, 76 bound states moved by 0.06 eV on average (5% of the binding), and three were lower by 0.2 to 0.9 eV. 126 reactions' tops moved by 0.15 eV (13% of their mean distance from the gas's level): 12 were lower by 0.2 to 1.3 eV, and 14 higher by 0.2 to 1.0. So the fastest rate at 250 °C moved over a hundredfold on 17 of 75 faces. Both searches share their potentials and their rules for sites, and can miss the same path. These are calculated steps on ideal slabs, and no forecast of whether or where a film grows, even where the methods agree. A rule that we built on such steps called 22 of 50 published cases of selective deposition rightly (44%), where always saying “no selectivity” gets 25."], "members": [{"member": "bare Mo(110)", "r²SCAN+rVV10": -4.15, "rev-vdW-DF2": -3.84, "optB88-vdW": -3.98}, {"member": "bare TiN(100)", "r²SCAN+rVV10": -5.46, "rev-vdW-DF2": -4.77, "optB88-vdW": -4.98}, {"member": "bare W(110)", "note": "It binds more strongly beyond a barrier to its entry. It's held by a transfer of charge, with no bond, and so this depends on its coverage.", "r²SCAN+rVV10": -1.76, "rev-vdW-DF2": -1.37, "optB88-vdW": -1.58}]}, {"quantity": "the energy of the fastest reaction's top on the full layer, from the reactants, in eV", "methods_and_checks": ["Plane-wave PAW DFT on slabs in the DFT code. Learned potentials proposed the structures, r²SCAN+rVV10 converged them, and any other method is a single point on those. Energies have no zero-point terms. Each member has the fastest of its searched reactions, by transition-state theory at 250 °C and 10 Pa, so the sort can change along the series. A product can fall back until its by-product leaves, or until a further step uses it up, which is assumed to take a second. An H atom that splits off an arriving molecule on a metal is assumed not to return. The layer is one packing in a small periodic cell, on an ideal slab, and a missing molecule repeats in every cell. A real layer has a range of gaps, and boundaries and dirt, and can spread aside to make room. A co-reactant can also change it, as by hydrolysing a silane's remaining ligands. So these numbers don't say whether a real film grows. No barrier in a layer has been checked against a measurement. Forty cases on layers were searched again, from another seed and with twice the effort. In r²SCAN+rVV10, 76 bound states moved by 0.06 eV on average (5% of the binding), and three were lower by 0.2 to 0.9 eV. 126 reactions' tops moved by 0.15 eV (13% of their mean distance from the gas's level): 12 were lower by 0.2 to 1.3 eV, and 14 higher by 0.2 to 1.0. So the fastest rate at 250 °C moved over a hundredfold on 17 of 75 faces. Both searches share their potentials and their rules for sites, and can miss the same path. These are calculated steps on ideal slabs, and no forecast of whether or where a film grows, even where the methods agree. A rule that we built on such steps called 22 of 50 published cases of selective deposition rightly (44%), where always saying “no selectivity” gets 25."], "members": [{"member": "bare Mo(110)", "note": "MoCl₅ → its products* (Mo–Cl parted). It's taken to have no barrier, which DFT didn't test. Its product has a MoCl₄ with no bond to the face or the layer. Whether that would stay wasn't calculated."}, {"member": "bare TiN(100)", "note": "MoCl₅ → MoCl₄* + Cl*. Somewhere on its path inhibitors have moved across the face, with no barrier calculated for that.", "r²SCAN+rVV10": -4.48, "rev-vdW-DF2": -3.84, "optB88-vdW": -4.09}, {"member": "bare W(110)", "note": "MoCl₅ → MoCl₅*, between the inhibitors. Its top is a constrained structure, and no saddle. Somewhere on its path inhibitors have moved across the face, with no barrier calculated for that.", "r²SCAN+rVV10": -1.71, "rev-vdW-DF2": -1.23, "optB88-vdW": -1.4}]}, {"quantity": "the whole precursor's adsorption energy on the layer with one molecule missing, in eV", "methods_and_checks": ["Plane-wave PAW DFT on slabs in the DFT code. Learned potentials proposed the structures, r²SCAN+rVV10 converged them, and any other method is a single point on those. Energies have no zero-point terms. Each member has the fastest of its searched reactions, by transition-state theory at 250 °C and 10 Pa, so the sort can change along the series. A product can fall back until its by-product leaves, or until a further step uses it up, which is assumed to take a second. An H atom that splits off an arriving molecule on a metal is assumed not to return. The layer is one packing in a small periodic cell, on an ideal slab, and a missing molecule repeats in every cell. A real layer has a range of gaps, and boundaries and dirt, and can spread aside to make room. A co-reactant can also change it, as by hydrolysing a silane's remaining ligands. So these numbers don't say whether a real film grows. No barrier in a layer has been checked against a measurement. Forty cases on layers were searched again, from another seed and with twice the effort. In r²SCAN+rVV10, 76 bound states moved by 0.06 eV on average (5% of the binding), and three were lower by 0.2 to 0.9 eV. 126 reactions' tops moved by 0.15 eV (13% of their mean distance from the gas's level): 12 were lower by 0.2 to 1.3 eV, and 14 higher by 0.2 to 1.0. So the fastest rate at 250 °C moved over a hundredfold on 17 of 75 faces. Both searches share their potentials and their rules for sites, and can miss the same path. These are calculated steps on ideal slabs, and no forecast of whether or where a film grows, even where the methods agree. A rule that we built on such steps called 22 of 50 published cases of selective deposition rightly (44%), where always saying “no selectivity” gets 25."], "members": [{"member": "bare Mo(110)", "r²SCAN+rVV10": -5.13, "rev-vdW-DF2": -4.65, "optB88-vdW": -4.62}, {"member": "bare TiN(100)", "r²SCAN+rVV10": -6.21, "rev-vdW-DF2": -5.44, "optB88-vdW": -5.67}, {"member": "bare W(110)", "r²SCAN+rVV10": -5.86, "rev-vdW-DF2": -5.39, "optB88-vdW": -5.43}]}, {"quantity": "the energy of the fastest reaction's top on the layer with one molecule missing, from the reactants, in eV", "methods_and_checks": ["Plane-wave PAW DFT on slabs in the DFT code. Learned potentials proposed the structures, r²SCAN+rVV10 converged them, and any other method is a single point on those. Energies have no zero-point terms. Each member has the fastest of its searched reactions, by transition-state theory at 250 °C and 10 Pa, so the sort can change along the series. A product can fall back until its by-product leaves, or until a further step uses it up, which is assumed to take a second. An H atom that splits off an arriving molecule on a metal is assumed not to return. The layer is one packing in a small periodic cell, on an ideal slab, and a missing molecule repeats in every cell. A real layer has a range of gaps, and boundaries and dirt, and can spread aside to make room. A co-reactant can also change it, as by hydrolysing a silane's remaining ligands. So these numbers don't say whether a real film grows. No barrier in a layer has been checked against a measurement. Forty cases on layers were searched again, from another seed and with twice the effort. In r²SCAN+rVV10, 76 bound states moved by 0.06 eV on average (5% of the binding), and three were lower by 0.2 to 0.9 eV. 126 reactions' tops moved by 0.15 eV (13% of their mean distance from the gas's level): 12 were lower by 0.2 to 1.3 eV, and 14 higher by 0.2 to 1.0. So the fastest rate at 250 °C moved over a hundredfold on 17 of 75 faces. Both searches share their potentials and their rules for sites, and can miss the same path. These are calculated steps on ideal slabs, and no forecast of whether or where a film grows, even where the methods agree. A rule that we built on such steps called 22 of 50 published cases of selective deposition rightly (44%), where always saying “no selectivity” gets 25."], "members": [{"member": "bare Mo(110)", "note": "MoCl₅ → MoCl₄* + Cl*. It's taken to have no barrier, which DFT didn't test. Somewhere on its path inhibitors have moved across the face, with no barrier calculated for that."}, {"member": "bare TiN(100)", "note": "MoCl₅ → MoCl₄* + Cl*. Somewhere on its path inhibitors have moved across the face, with no barrier calculated for that.", "r²SCAN+rVV10": -5.14, "rev-vdW-DF2": -4.43, "optB88-vdW": -4.7}, {"member": "bare W(110)", "note": "MoCl₅ → MoCl₄* + Cl*. Somewhere on its path inhibitors have moved across the face, with no barrier calculated for that.", "r²SCAN+rVV10": -5.57, "rev-vdW-DF2": -5.13, "optB88-vdW": -5.16}]}]}